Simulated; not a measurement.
{"title": "Electromigration barriers: the Si antisite with a vacancy in ZrSi2", "crystal": {"formula": "ZrSi2", "structure": "C49", "space group": "Cmcm (63)", "r²SCAN conventional cell's edges in Å, and its angles": [3.688, 14.866, 3.666, 90.0, 90.0, 90.0]}, "method": "Plane-wave PAW DFT in our DFT code, in a periodic cell of 96 sites, at the perfect crystal's lattice at 0 K, with no spin–orbit coupling or zero-point energy. The learned potential PET-MAD proposed the starting structures, and gives none of the values. Structures and vibrations are r²SCAN's, without spin, with 0.25 eV of Gaussian smearing and k-points about 0.24 Å⁻¹ apart. Energies are single points on an interpolated mesh that is three times as fine, extrapolated from 0.15 eV of smearing to none, each with a search for lower electronic and magnetic states at 0.30 Å⁻¹. PBEsol and RPBE take those structures, scaled to their own volumes of the crystal. The smooth cutoff's middle is 360 eV in r²SCAN and 360 eV in the others. Each energy is corrected to zero pressure, by r²SCAN's stress and bulk modulus. The vibrations of form 2 and form 3 were run separately.", "lab_check": "This method missed its lab check. The main method differed from the measured values of 12 energies of vacancies' formation and migration by 12% on average; 5 elements' activation energies of self-diffusion by 3% on average; 5 elements' diffusion coefficients at high temperatures by a factor of 6.9 on average (all too low); 7 tracers' activation energies in compounds by 27% on average (5 too high); and 4 tracers' diffusion coefficients in compounds by a factor of 110 on average (all too low). Those are in Al, Co, Cu, Mo, MoSi2, Ni2Si, Ni3Al, NiAl, TiAl and W, and we found no firm value for Ru, Rh or Ir. Only the compounds' tracers were outside our limits. Compounds were taken as exactly stoichiometric, though a slight excess of one element can move their energies by more than these misses.", "our_tests": "In r²SCAN, in five or six crystals of high symmetry, cells of over twice the size moved 24 single defects' formation energies by 2% on average (0.13 eV at most), and 10 vacancies' barriers by 2% (0.08 eV). One of those cells' 9 searches for an interstitial missed its lowest form, by 0.2 eV. Denser k-points moved such energies by under 1% on average, and prefactors by up to threefold. A second search, on another potential, repeated 20 of 20 defects' barriers, and VASP's single points differed on 13 by under 1% on average (0.04 eV at most). A search can still miss a lower form or route. ", "about": "As this defect travels it carries 1 Si atom with it and 2 Zr atoms the other way. A migration barrier is the highest saddle of the lowest route found on which the defect advances without end, over the lowest form that has the same atoms, which needn't lie on that route. How much it carries depends on its number too, so the activation energy adds its formation energy, with atoms taken from or given to the bulk. That is an effective energy at 300 °C, with the chemical potentials that the bulk's single defects set at the exact composition. Rates are from classical harmonic transition-state theory, with the forms in equilibrium with each other, and are poor for barriers under about 0.15 eV. All methods use r²SCAN's vibrations of all the free atoms, in which any mode under 1.0 THz counts as that, but for a saddle's unstable one. Diffusion is that of a walk on the listed hops. A hop with no prefactor of its own takes that of r²SCAN's limiting one, and a form with no vibrations of its own takes the entropy of r²SCAN's lowest. The walk's count of parallel paths can be threefold off. The temperatures stand for a working chip, an accelerated test and the hottest step in making its wiring, at zero pressure. The current's force isn't calculated here. Lengths are in Å, volumes in Å³, charges in e and moments in μB. Bader charges are rough, and are left out where the program found their basins unstable.", "search": {"about": "The potential tried hops of near atoms of either element into an empty site, and of two in a chain where one alone fell back. The defect had to stay within about 5 Å across, with at most three further misplaced atoms or empty sites. It sought no saddle over 7 eV. r²SCAN screened the likely hops by single points, and refined the lowest routes by climbing-image elastic bands.", "on the potential": {"forms": 318, "elastic bands": 1392}, "in r²SCAN": {"single points": 39, "relaxations": 16, "elastic bands": 15}}, "effective formation energy of its lowest form, eV": {"r²SCAN": 2.8, "PBEsol": 3.07, "RPBE": 2.61, "spread": "0.46 eV, or 16% of their mean size"}, "binding energy of form 1 against its parts far apart (Zr vacancy and Si on Zr's site), in eV, positive if bound": {"r²SCAN": 0.11, "PBEsol": -0.04, "RPBE": 0.02}, "supercell": [[-7.3756, 0.0, 7.3328], [-7.3756, 0.0, -7.3328], [0.0, -14.8658, -7.3328]], "perfect crystal, in r²SCAN": {"Si": {"mean Bader charge": -0.72, "mean Bader volume": 18.3}, "Zr": {"mean Bader charge": 1.43, "mean Bader volume": 13.7}}, "forms, with energies over each method's lowest": [{"form": 1, "energy, eV": {"r²SCAN": 0.0, "PBEsol": 0.01, "RPBE": 0.0}, "in r²SCAN": {"parts": [{"part": "Zr vacancy", "neighbours": {"Si": "1 at 2.41, 2 at 2.55, 2 at 2.59, 1 at 2.74, 1 at 2.76, 1 at 2.79, 1 at 2.88, 1 at 2.92"}, "neighbours in the perfect cell": {"Si": "4 at 2.72, 4 at 2.82, 2 at 2.98"}, "neighbours' mean Bader charges": {"Si": -0.54}}, {"part": "Si on Zr's site", "neighbours": {"Si": "1 at 2.34, 1 at 2.36, 1 at 2.39, 1 at 2.42, 1 at 2.73, 1 at 2.83", "Zr": "1 at 2.93"}, "Bader charge": -0.24, "Bader volume": 15.7}], "the parts' distances from each other, from an antisite's lattice site": [5.01], "other atoms far off any site, with that distance": [["Si", 1.34], ["Si", 0.97]], "structure": {"elements, in order": "Si65Zr30", "positions": [[-11.0785, -6.7009, -0.943], [-10.9513, -8.2638, -2.8069], [-11.0697, -3.72, -2.7646], [-3.6696, -11.1057, -8.1746], [-9.2614, -14.1206, -4.5541], [-9.2211, -0.7477, 0.9232], [-9.171, -11.0752, -6.4161], [-9.2108, -3.7165, 2.7559], [-7.4137, -6.7672, -4.5826], [-7.5018, -8.3211, -6.3538], [-7.3812, -3.7259, -6.4136], [-7.3769, -11.1037, -4.5826], [-7.3683, -6.7242, -0.9595], [-7.5108, -8.3283, -2.8178], [-7.3818, -3.7304, -2.7613], [-7.349, -11.1432, -0.882], [-7.3807, -6.6324, 2.7455], [-7.3701, -8.1753, 0.9199], [-7.3765, -3.7207, 0.9117], [-7.3479, -11.1394, -11.914], [-5.4627, -14.0964, -8.3029], [-5.5369, -0.8195, -2.74], [-5.5928, -11.0824, -10.0775], [-5.5326, -3.7149, -0.9254], [-5.5373, -14.0934, -4.5874], [-5.5516, -0.7367, 0.8993], [-5.5237, -11.1549, -6.4017], [-5.5314, -3.6988, 2.7416], [-12.9436, -14.1138, -8.2428], [-5.5216, -0.7709, 4.5707], [-5.5203, -11.1468, -2.7467], [-12.9102, -3.7163, -0.916], [-3.685, -6.6394, -4.583], [-3.6983, -8.1762, -6.4072], [-11.0661, -3.7288, 0.9197], [-3.6899, -11.1438, -4.5763], [-3.7054, -6.6985, -0.8927], [-3.7007, -8.1738, -2.7584], [-3.6831, -3.7351, -2.7435], [-11.0503, -11.1311, -8.2589], [-11.0366, -6.72, -4.5871], [-10.9501, -8.2657, -6.3672], [-3.6855, -3.7215, 0.9121], [-10.8453, -10.7877, -4.6955], [-1.845, -15.4737, -9.9685], [-11.3737, 2.1185, 3.8396], [-9.2047, -11.0687, -2.7791], [-1.841, -3.7219, -0.9107], [-9.2223, -14.1403, -11.9335], [-1.8333, -0.5529, 0.7612], [-1.8276, -11.1528, -6.3971], [-9.2266, -3.7135, -4.5977], [-9.2249, -14.0963, -8.238], [-9.2261, -0.7575, -2.7417], [-9.2198, -11.1577, -10.0779], [-9.2207, -3.7192, -0.9269], [-7.3586, -6.7205, -8.2113], [-7.364, -8.167, -10.0896], [-7.3777, -3.7253, 4.5874], [-7.3676, -11.1487, -8.2663], [-5.5541, -14.1941, -11.9106], [-12.8922, -0.8059, 0.9103], [-12.9275, -11.1295, -6.4203], [-5.5438, -3.7099, -4.5839], [-2.6628, -13.3522, -9.0035], [-11.0592, -1.5735, -0.923], [-9.2194, -5.8637, 0.9009], [-9.2222, -9.0107, -0.8842], [-7.3809, -13.2797, -6.4061], [-7.4123, -1.5759, -4.5977], [-7.3987, -1.5819, -0.9213], [-7.3632, -13.2906, -13.7331], [-7.3793, -1.5651, 2.7666], [-5.5323, -5.8627, -2.7653], [-5.5263, -8.9887, -8.2484], [-5.5431, -5.8572, 0.9226], [-5.537, -9.0021, -4.5796], [-12.9136, -5.8558, -2.7614], [-5.5303, -8.9797, -0.9184], [-3.6821, -13.2837, -6.4269], [-11.0486, -1.5955, 2.7525], [-11.0653, -13.2975, -10.0756], [-3.707, -1.5894, -0.9128], [-11.0677, -13.2447, -6.3647], [-3.6714, -1.555, 2.7161], [-1.8423, -5.8708, -2.7365], [-7.3761, -13.2598, -2.7596], [-9.2196, -5.8751, -6.4265], [-1.8392, -8.9985, -4.5784], [-9.2222, -5.8674, -2.7449], [-9.2172, -8.999, -8.2871], [-7.3788, -13.3005, -10.0834], [-7.3518, -1.5857, 6.4094], [-5.529, -5.8631, -6.4021], [-12.9048, -8.9644, -4.5928]]}}}, {"form": 2, "energy, eV": {"r²SCAN": 0.07, "PBEsol": 0.06, "RPBE": 0.06}, "in r²SCAN": {"parts": ["Zr vacancy", "Si on Zr's site"], "the parts' distances from each other, from an antisite's lattice site": [5.01], "other atoms far off any site, with that distance": [["Si", 1.36], ["Si", 0.96]], "its vibrations' entropy over form 1's, with thermal expansion, in k": 0.3, "its share of these defects at 300 °C": 0.14}}, {"form": 3, "energy, eV": {"r²SCAN": 0.08, "PBEsol": 0.0, "RPBE": 0.04}, "in r²SCAN": {"parts": ["Zr vacancy", "Si on Zr's site"], "the parts' distances from each other, from an antisite's lattice site": [5.01], "other atoms far off any site, with that distance": [["Si", 0.86]], "its vibrations' entropy over form 1's, with thermal expansion, in k": 1.7, "its share of these defects at 300 °C": 0.42}}, {"form": 4, "energy, eV": {"r²SCAN": 0.15, "PBEsol": 0.14, "RPBE": 0.14}, "in r²SCAN": {"parts": ["Zr vacancy", "Si on Zr's site"], "the parts' distances from each other, from an antisite's lattice site": [5.01], "other atoms far off any site, with that distance": [["Si", 1.31], ["Si", 0.96]]}}, {"form": 5, "energy, eV": {"r²SCAN": 0.15, "PBEsol": 0.14, "RPBE": 0.14}, "in r²SCAN": {"parts": ["Zr vacancy", "Si on Zr's site"], "the parts' distances from each other, from an antisite's lattice site": [5.01], "other atoms far off any site, with that distance": [["Si", 1.31], ["Si", 0.96]]}}, {"form": 6, "energy, eV": {"r²SCAN": 0.3, "PBEsol": 0.27, "RPBE": 0.26}, "in r²SCAN": {"parts": ["Zr vacancy", "Si on Zr's site"], "the parts' distances from each other, from an antisite's lattice site": [3.67], "other atoms far off any site, with that distance": [["Si", 0.78]]}}, {"form": 7, "energy, eV": {"r²SCAN": 0.36, "PBEsol": 0.25, "RPBE": 0.28}, "in r²SCAN": {"parts": ["Zr vacancy", "Si on Zr's site"], "the parts' distances from each other, from an antisite's lattice site": [3.69], "other atoms far off any site, with that distance": [["Si", 0.7]]}}, {"form": 8, "energy, eV": {"r²SCAN": 0.5, "PBEsol": 0.37, "RPBE": 0.39}, "in r²SCAN": {"parts": ["Zr vacancy", "Si on Zr's site"], "the parts' distances from each other, from an antisite's lattice site": [5.2], "other atoms far off any site, with that distance": [["Si", 0.61]]}}, {"form": 9, "energy, eV": {"r²SCAN": 0.58, "PBEsol": 0.37, "RPBE": 0.45}, "in r²SCAN": {"parts": ["Zr vacancy", "Si on Zr's site"], "the parts' distances from each other, from an antisite's lattice site": [3.64], "other atoms far off any site, with that distance": [["Si", 0.68]]}}, {"form": 10, "energy, eV": {"r²SCAN": 0.6, "PBEsol": 0.52, "RPBE": 0.6}, "in r²SCAN": {"parts": ["Zr vacancy", "Si on Zr's site"], "the parts' distances from each other, from an antisite's lattice site": [5.2], "other atoms far off any site, with that distance": [["Si", 1.4], ["Si", 1.37]]}}, {"form": 11, "energy, eV": {"r²SCAN": 0.77, "PBEsol": 0.65, "RPBE": 0.69}, "in r²SCAN": {"parts": ["Zr vacancy", "Si on Zr's site"], "the parts' distances from each other, from an antisite's lattice site": [3.64], "other atoms far off any site, with that distance": [["Si", 1.31], ["Si", 0.89]]}}, {"form": 12, "energy, eV": {"r²SCAN": 2.65, "PBEsol": 2.9, "RPBE": 2.61}, "in r²SCAN": {"parts": ["Zr vacancy", "Zr vacancy", "Si on Zr's site", {"part": "Zr interstitial", "neighbours": {"Si": "1 at 2.56, 1 at 2.60, 2 at 2.70, 1 at 2.78, 2 at 2.99, 1 at 3.25"}}], "dumbbell": "Zr and Si share Si's site, 2.60 Å apart along about ⟨01-2⟩.", "the parts' distances from each other, from an antisite's lattice site": [3.69, 5.01, 2.14, 5.01, 2.14, 3.99], "other atoms far off any site, with that distance": [["Si", 1.39], ["Si", 1.06]]}}, {"form": 13, "energy, eV": {"r²SCAN": 2.75, "PBEsol": 3.15, "RPBE": 2.73}, "in r²SCAN": {"parts": ["Zr vacancy", "Zr vacancy", "Si on Zr's site", {"part": "Zr on Si's site", "site's multiplicity and symmetry": "4, m2m"}, {"part": "Si interstitial", "neighbours": {"Si": "1 at 2.24, 1 at 2.30, 1 at 2.31", "Zr": "1 at 2.73"}}], "dumbbell": "Si and Si share Zr's site, 2.24 Å apart along about ⟨101⟩.", "the parts' distances from each other, from an antisite's lattice site": [3.67, 5.01, 2.82, 4.39, 5.01, 2.82, 3.71, 2.82, 1.52, 1.71], "other atoms far off any site, with that distance": [["Si", 1.21], ["Zr", 1.09]]}}], "hops, with energies likewise": [{"hop": 1, "from form": 3, "to form": 3, "moves": ["Si goes 2.04 Å, from off the sites to Si's site", "Si goes 1.73 Å, from Si's site to off the sites"], "saddle, eV": {"r²SCAN": 0.55, "PBEsol": 0.57, "RPBE": 0.55}}, {"hop": 2, "from form": 8, "to form": 10, "moves": ["Si goes 1.42 Å, from Zr's site to off the sites", "Si goes 1.38 Å, from Si's site to off the sites"], "saddle, eV": {"r²SCAN": 0.69, "PBEsol": 0.46, "RPBE": 0.55}}, {"hop": 3, "from form": 11, "to form": 9, "moves": ["Si goes 1.29 Å, from off the sites to Si's site", "Si goes 1.27 Å along about ⟨102⟩, from off the sites to Zr's site"], "saddle, eV": {"r²SCAN": 0.81, "PBEsol": 0.55, "RPBE": 0.65}}, {"hop": 4, "from form": 7, "to form": 7, "moves": ["Si goes 3.28 Å along about ⟨100⟩, from Zr's site to Zr's site"], "saddle, eV": {"r²SCAN": 1.4, "PBEsol": 1.44, "RPBE": 1.4}, "note": "To within 0.15 Å, its saddle is also that of this hop in another orientation, and they share its rate in the diffusion."}, {"hop": 5, "from form": 9, "to form": 9, "moves": ["Si goes 3.99 Å along about ⟨021⟩, from Zr's site to Zr's site", "Si swings aside and back"], "saddle, eV": {"r²SCAN": 1.6, "PBEsol": 1.36, "RPBE": 1.44}}, {"hop": 6, "from form": 3, "to form": 12, "moves": ["Zr goes 2.17 Å, from Zr's site to off the sites", "Si goes 1.8 Å along about ⟨01-2⟩, from Si's site to off the sites", "Si goes 1.57 Å"], "saddle, eV": {"r²SCAN": 2.86, "PBEsol": 3.08, "RPBE": 2.8}, "r²SCAN Vineyard prefactor from form 1, THz": 18.0}, {"hop": 7, "from form": 13, "to form": 13, "moves": ["Si goes 1.76 Å along about ⟨001⟩", "Si goes 1.5 Å along about ⟨001⟩"], "saddle, eV": {"r²SCAN": 3.12, "PBEsol": 3.34, "RPBE": 3.03}}, {"hop": 8, "from form": 3, "to form": 13, "moves": ["Zr goes 2.17 Å, from Zr's site to off the sites", "Si goes 1.88 Å along about ⟨212⟩, from Si's site to off the sites", "Si goes 1.51 Å along about ⟨10-2⟩"], "saddle, eV": {"r²SCAN": 3.45, "PBEsol": 3.62, "RPBE": 3.33}}, {"hop": 9, "from form": 6, "to form": 11, "moves": ["Zr goes 3.68 Å along about ⟨012⟩, from Zr's site to Zr's site", "Si goes 1.12 Å, from Si's site to off the sites", "Si goes 1.23 Å, from Zr's site to off the sites"], "saddle, eV": {"r²SCAN": 4.61, "PBEsol": 4.67, "RPBE": 4.34}}, {"hop": 10, "from form": 3, "to form": 6, "moves": ["Zr goes 4.94 Å along about ⟨212⟩, from Zr's site to Zr's site", "Si swings aside and back", "Si swings aside and back", "Si swings aside and back"], "saddle, eV": {"r²SCAN": 4.91, "PBEsol": 5.28, "RPBE": 4.76}, "r²SCAN Vineyard prefactor from form 1, THz": 140.0}], "directions": {"along a": {"the hops in one period of r²SCAN's route, each in some orientation and sense": [6, 6, 1, 6, 6, 1], "limiting hop": {"r²SCAN": 6, "PBEsol": 6, "RPBE": 6}, "migration barrier, eV": {"r²SCAN": 2.86, "PBEsol": 3.08, "RPBE": 2.8, "spread": "0.28 eV, or 10% of their mean size"}, "form 1 isn't on this route, whose barrier from its own lowest form is, in eV": {"r²SCAN": 2.78, "PBEsol": 3.08, "RPBE": 2.76}, "activation energy, with its formation, eV": {"r²SCAN": 5.65, "PBEsol": 6.16, "RPBE": 5.41, "spread": "0.74 eV, or 13% of their mean size"}, "r²SCAN migration volume": 9.1, "r²SCAN barrier in the fixed cell, with the structures' own k-points and smearing, eV": {"our DFT code": 2.75, "VASP's single points on our DFT code's structures": 2.74}, "rates": {"r²SCAN unstable mode, i THz": 1.9, "r²SCAN Vineyard prefactor from form 1, in the fixed cell, THz": 18.0, "prefactor with thermal expansion, as used, THz": 240.0, "prefactor in a method with another limiting hop or lowest form, from r²SCAN's vibrations of those, with thermal expansion, as used, THz": {"PBEsol": 46.0}, "log10 of the passages over one such saddle each way, per second, over the number of defects in the lowest form": {"100 °C": {"r²SCAN": -24.2, "PBEsol": -28.0, "RPBE": -23.5, "spread": 4.5}, "300 °C": {"r²SCAN": -10.7, "PBEsol": -13.5, "RPBE": -10.3, "spread": 3.2}, "400 °C": {"r²SCAN": -7.0, "PBEsol": -9.4, "RPBE": -6.6, "spread": 2.8}}}, "log10 of the defect's own diffusion coefficient at 300 °C, in cm²/s": {"r²SCAN": -27.2, "PBEsol": -29.6, "RPBE": -26.9}, "limiting saddle, in r²SCAN": {"moving atoms": [{"element": "Zr", "off the straight line": 0.3, "neighbours": {"Si": "2 at 2.65, 1 at 2.67, 2 at 2.70, 1 at 3.07, 1 at 3.14, 1 at 3.16, 1 at 3.20"}, "Bader charge": 1.49, "Bader volume": 15.5}, {"element": "Si", "off the straight line": 0.2, "neighbours": {"Si": "1 at 2.25, 1 at 2.44, 1 at 2.50, 1 at 2.63, 1 at 2.77", "Zr": "1 at 2.67, 1 at 2.72"}, "Bader charge": 0.04, "Bader volume": 15.1}, {"element": "Si", "off the straight line": 0.1, "neighbours": {"Si": "1 at 2.25, 1 at 2.31, 1 at 2.33, 1 at 2.40, 1 at 2.66", "Zr": "1 at 2.73"}, "Bader charge": -0.31, "Bader volume": 15.8}], "structure": {"elements, in order": "Si65Zr30", "positions": [[-11.0635, -6.6548, -0.9365], [-10.8921, -8.2374, -2.748], [-11.0618, -3.7249, -2.7615], [-3.6592, -10.9545, -7.9691], [-9.2771, -14.083, -4.5605], [-9.2288, -0.7352, 0.9213], [-9.2725, -11.0077, -6.3851], [-9.2181, -3.7079, 2.7376], [-7.4238, -6.7612, -4.5973], [-7.4982, -8.3043, -6.3802], [-7.3706, -3.717, -6.4298], [-7.4042, -11.054, -4.5811], [-7.3548, -6.7309, -0.9188], [-7.4882, -8.27, -2.7991], [-7.3798, -3.7214, -2.7694], [-7.4049, -11.1353, -0.9427], [-7.3367, -6.6824, 2.7371], [-7.2279, -8.2389, 0.9899], [-7.3744, -3.7246, 0.9024], [-7.2007, -11.0982, -11.922], [-5.6171, -14.1335, -8.245], [-5.5324, -0.7565, -2.7853], [-5.5773, -11.2196, -10.0041], [-5.5422, -3.7192, -0.9226], [-5.5608, -14.1051, -4.5843], [-5.533, -0.7865, 0.9113], [-5.5485, -11.1103, -6.3896], [-5.5274, -3.7098, 2.7376], [-12.9307, -14.0876, -8.2656], [-5.5424, -0.7607, 4.5782], [-5.5404, -11.1322, -2.7797], [-12.9068, -3.7197, -0.9333], [-3.6842, -6.6073, -4.5916], [-3.6856, -8.139, -6.4039], [-11.066, -3.7267, 0.9056], [-3.677, -11.1202, -4.5568], [-3.6905, -6.6084, -0.95], [-3.6845, -8.1461, -2.7763], [-3.6888, -3.7328, -2.7609], [-11.0248, -11.1236, -8.3204], [-11.0249, -6.8183, -4.5857], [-10.9423, -8.1156, -6.493], [-3.6848, -3.7238, 0.9029], [-10.8626, -12.2723, -3.88], [-1.8339, -14.1086, -8.2874], [-9.2407, -0.7565, 4.5535], [-9.223, -10.6942, -3.0128], [-1.8352, -3.7148, -0.9303], [-9.2224, -14.1235, -11.9175], [-1.8631, -0.7701, 0.8913], [-1.8043, -11.1427, -6.3603], [-9.2232, -3.7128, -4.5964], [-9.2355, -14.0863, -8.2481], [-9.2322, -0.77, -2.7461], [-9.2043, -11.1497, -10.1185], [-9.2224, -3.7125, -0.927], [-7.3626, -6.745, -8.2603], [-7.24, -8.2347, -10.1718], [-7.3636, -3.7314, 4.5705], [-7.394, -11.1245, -8.2404], [-5.4988, -14.0544, -11.8769], [-12.9197, -0.7238, 0.924], [-13.0148, -11.2289, -6.6076], [-5.5483, -3.7065, -4.5973], [-3.7876, -12.9667, -9.094], [-11.0757, -1.5652, -0.9162], [-9.2049, -5.8546, 0.9097], [-7.4099, -13.2355, -6.3951], [-7.3982, -1.5722, -4.5936], [-7.3757, -13.2464, -2.7894], [-7.388, -1.5772, -0.9329], [-7.4028, -13.3106, -13.7595], [-7.3666, -1.5814, 2.7407], [-5.5473, -5.8544, -2.7768], [-5.4998, -8.9718, -8.2721], [-5.5199, -5.8461, 0.9016], [-5.5271, -8.9706, -4.5898], [-12.8962, -5.8572, -2.7567], [-5.4972, -8.9809, -0.9261], [-3.6958, -13.28, -6.3822], [-11.0696, -1.584, 2.7213], [-11.072, -13.2915, -10.1011], [-3.6976, -1.6032, -0.9237], [-11.0835, -13.2231, -6.4207], [-3.6914, -1.5688, 2.7487], [-1.8239, -5.8541, -2.7732], [-9.1641, -8.9575, -0.8232], [-9.2032, -5.8519, -6.4461], [-1.8157, -8.984, -4.5885], [-9.2068, -5.8619, -2.7447], [-9.1837, -8.9711, -8.3399], [-7.4218, -13.2973, -10.0893], [-7.3726, -1.5784, 6.3972], [-5.5426, -5.8609, -6.4213], [-11.7517, -9.8891, -4.6944]]}}}, "along b": {"the hops in one period of r²SCAN's route, each in some orientation and sense": [10, 9, 3, 5, 3, 9, 10, 1], "limiting hop": {"r²SCAN": 10, "PBEsol": 10, "RPBE": 10}, "migration barrier, eV": {"r²SCAN": 4.91, "PBEsol": 5.28, "RPBE": 4.76, "spread": "0.52 eV, or 10% of their mean size"}, "form 1 isn't on this route, whose barrier from its own lowest form is, in eV": {"r²SCAN": 4.84, "PBEsol": 5.28, "RPBE": 4.72}, "activation energy, with its formation, eV": {"r²SCAN": 7.71, "PBEsol": 8.35, "RPBE": 7.37, "spread": "0.98 eV, or 13% of their mean size"}, "r²SCAN migration volume": 16.8, "r²SCAN barrier in the fixed cell, with the structures' own k-points and smearing, eV": {"our DFT code": 4.76, "VASP's single points on our DFT code's structures": 4.74}, "rates": {"r²SCAN unstable mode, i THz": 2.9, "r²SCAN Vineyard prefactor from form 1, in the fixed cell, THz": 140.0, "modes too soft to be harmonic, which count as 1.0 THz, with a slightly unstable one negative": [0.8], "prefactor with thermal expansion, as used, THz": 18000.0, "prefactor in a method with another limiting hop or lowest form, from r²SCAN's vibrations of those, with thermal expansion, as used, THz": {"PBEsol": 3500.0}, "log10 of the passages over one such saddle each way, per second, over the number of defects in the lowest form": {"100 °C": {"r²SCAN": -50.1, "PBEsol": -55.7, "RPBE": -48.0, "spread": 7.7}, "300 °C": {"r²SCAN": -27.0, "PBEsol": -30.8, "RPBE": -25.6, "spread": 5.2}, "400 °C": {"r²SCAN": -20.5, "PBEsol": -24.0, "RPBE": -19.4, "spread": 4.6}}}, "log10 of the defect's own diffusion coefficient at 300 °C, in cm²/s": {"r²SCAN": -42.2, "PBEsol": -45.8, "RPBE": -41.0}, "limiting saddle, in r²SCAN": {"moving atoms": [{"element": "Zr", "off the straight line": 0.46, "neighbours": {"Si": "3 at 2.60, 2 at 2.82, 1 at 3.00"}, "Bader charge": 1.41, "Bader volume": 16.1}, {"element": "Si", "off the straight line": 1.35, "neighbours": {"Si": "1 at 2.26, 1 at 2.36, 1 at 2.39, 2 at 2.80", "Zr": "1 at 2.60"}, "Bader charge": 0.18, "Bader volume": 16.1}, {"element": "Si", "off the straight line": 0.67, "neighbours": {"Si": "1 at 2.26, 1 at 2.35, 1 at 2.44, 1 at 2.88", "Zr": "1 at 2.59, 1 at 2.66"}, "Bader charge": -0.53, "Bader volume": 18.7}, {"element": "Si", "off the straight line": 1.42, "neighbours": {"Si": "1 at 2.26, 1 at 2.30, 1 at 2.32, 1 at 2.50, 1 at 2.64", "Zr": "1 at 2.84"}, "Bader charge": -0.31, "Bader volume": 15.9}], "structure": {"elements, in order": "Si65Zr30", "positions": [[-11.0963, -6.6906, -0.9691], [-10.977, -8.2666, -2.8223], [-11.081, -3.7102, -2.7613], [-3.6852, -10.9396, -8.0396], [-9.3506, -14.0332, -4.5747], [-9.2525, -0.6918, 0.9186], [-8.2301, -10.261, -6.2499], [-9.2188, -3.7095, 2.7152], [-7.4379, -6.6755, -4.5814], [-7.4666, -8.0476, -6.4487], [-7.3902, -3.7204, -6.4293], [-7.3868, -11.2782, -4.4204], [-7.3874, -6.6863, -0.9731], [-7.5107, -8.2581, -2.8405], [-7.3974, -3.7154, -2.7676], [-7.3684, -11.1395, -0.8943], [-7.3841, -6.638, 2.7118], [-7.3764, -8.1753, 0.895], [-7.3852, -3.7159, 0.8841], [-7.3514, -11.1271, -11.9586], [-5.4565, -14.0811, -8.3569], [-5.5352, -0.7555, -2.7838], [-5.6882, -11.034, -10.0935], [-5.5557, -3.7127, -0.9482], [-5.525, -14.1419, -4.5897], [-5.527, -0.7351, 0.8616], [-5.5008, -11.1716, -6.41], [-5.5479, -3.7061, 2.7204], [-12.7985, -14.0453, -8.1949], [-5.5487, -0.7421, 4.6031], [-5.5287, -11.1335, -2.7716], [-12.9228, -3.7155, -0.9363], [-3.7172, -6.6211, -4.613], [-3.7206, -8.1581, -6.4317], [-11.0793, -3.7242, 0.8933], [-3.7057, -11.1287, -4.6045], [-3.7229, -6.6908, -0.9398], [-3.75, -8.1778, -2.8155], [-3.7075, -3.729, -2.7839], [-11.1368, -11.025, -8.4933], [-11.0405, -6.7444, -4.6157], [-10.9909, -8.2606, -6.4205], [-3.7145, -3.7218, 0.8906], [-11.428, -12.2742, -3.9333], [-1.7505, -14.2654, -8.2135], [-9.2481, -0.7711, 4.5148], [-9.2005, -11.0316, -2.7681], [-1.8512, -3.7207, -0.9478], [-9.2149, -14.1553, -11.9405], [-1.8638, -0.8871, 0.927], [-1.8047, -11.1327, -6.4142], [-9.2419, -3.7087, -4.5988], [-9.2911, -13.9742, -8.1793], [-9.2436, -0.7194, -2.7196], [-9.2303, -11.1427, -10.1463], [-9.2319, -3.7098, -0.9368], [-7.3972, -6.6155, -8.305], [-7.3775, -8.1695, -10.1366], [-7.3862, -3.7227, 4.5528], [-7.4024, -11.2128, -8.3357], [-5.4194, -14.1216, -11.9338], [-12.8985, -0.7125, 0.9099], [-12.925, -11.1544, -6.46], [-5.5596, -3.7095, -4.6062], [-3.2738, -12.8811, -9.2375], [-11.0722, -1.5686, -0.9348], [-9.2344, -5.8577, 0.8817], [-7.2918, -13.313, -6.4429], [-7.4097, -1.5871, -4.5825], [-7.3555, -13.3392, -2.7055], [-7.4013, -1.5624, -0.9267], [-7.374, -13.3212, -13.749], [-7.3746, -1.5638, 2.7152], [-5.551, -5.8449, -2.782], [-5.5493, -8.9545, -8.2787], [-5.5481, -5.8606, 0.8942], [-5.6131, -9.0181, -4.6454], [-12.9179, -5.8553, -2.7937], [-5.5801, -8.9387, -0.9813], [-3.6589, -13.2867, -6.4512], [-11.0775, -1.601, 2.7285], [-11.0576, -13.2821, -10.1221], [-3.6961, -1.609, -0.9332], [-10.2287, -11.9109, -6.2124], [-3.7129, -1.5718, 2.7483], [-1.8723, -5.8596, -2.7888], [-9.2201, -8.9569, -0.9105], [-9.2498, -5.8441, -6.4613], [-1.8637, -8.9794, -4.6175], [-9.2517, -5.8521, -2.7547], [-9.2527, -8.977, -8.348], [-7.4115, -13.3164, -10.1098], [-7.3806, -1.6038, 6.3945], [-5.5485, -5.8482, -6.4353], [-12.9342, -8.9811, -4.6305]]}}}, "along c": "The route that single points put lowest couldn't be refined."}, "in a cell of 120 sites, which isn't used": {"effective formation energy, eV": {"r²SCAN": 2.75, "PBEsol": 2.9, "RPBE": 2.51}, "migration barrier, eV": {"along a": {"r²SCAN": 2.92, "PBEsol": 3.28, "RPBE": 2.92}}}, "for reference, copper's vacancy, calculated alike": {"migration barrier, eV": {"r²SCAN": 0.81, "PBEsol": 0.82, "RPBE": 0.69}, "activation energy, with its formation, eV": {"r²SCAN": 1.96, "PBEsol": 2.07, "RPBE": 1.68}}, "doubts": ["Some of these results are doubtful; see the notes after them."], "notes_on_the_results": {"doubts": ["The potential's search left paths untried or unsettled that might be lower.", "It has no result along c, where it may be as fast or faster.", "A proposed hop couldn't be followed between DFT's own forms, so a lower route may be missed.", "A repeat in a wider cell, of 120 sites, isn't used, since it lacks a barrier, in some direction or method, that this one has."]}, "run_times": ["r²SCAN relaxation of the crystal, and its stresses in each functional, in our DFT code (6 atoms): 92 s on 16 vCPUs (AMD EPYC).", "r²SCAN relaxation in our DFT code (96 atoms): 10 s on 16 vCPUs (AMD EPYC).", "r²SCAN single point, with a search for lower electronic states, in our DFT code, 26 runs (95 to 120 atoms): 15 to 28 s each on one H200.", "PBEsol single point, with a search for lower electronic states, in our DFT code, 30 runs (95 to 120 atoms): 12 to 21 s each on one H200.", "RPBE single point, with a search for lower electronic states, in our DFT code, 30 runs (95 to 120 atoms): 12 to 25 s each on one H200.", "r²SCAN vibrations in our DFT code, 9 runs (95 to 120 atoms): 11 to 581 s each on one H200.", "search for forms and paths on a learned potential, 2 runs (95 to 119 atoms): 7,140 to 8,122 s each on 16 vCPUs (AMD EPYC, Intel Xeon).", "r²SCAN single points on proposed structures in our DFT code, 6 runs (95 atoms): 100 to 146 s each on 16 vCPUs (AMD EPYC).", "r²SCAN relaxation in our DFT code, 19 runs (95 to 120 atoms): 7 to 20 s each on one H200.", "r²SCAN climbing-image elastic band in our DFT code, 19 runs (95 to 119 atoms): 18 to 36 s each on one H200.", "r²SCAN climbing-image elastic band in our DFT code (95 atoms): 28 s on one H100.", "r²SCAN single point, with a search for lower electronic states, in our DFT code, 8 runs (95 to 119 atoms): 16 to 25 s each on one H100.", "r²SCAN single points on proposed structures in our DFT code, 3 runs (119 atoms): 14 to 19 s each on one H200.", "search for forms and paths on a learned potential (95 atoms): 3,092 s on 32 vCPUs (Intel Xeon).", "r²SCAN single points on proposed structures in our DFT code (95 atoms): 18 s on one H100.", "r²SCAN relaxation in our DFT code, 4 runs (95 atoms): 9 to 13 s each on one H100.", "PBEsol single point, with a search for lower electronic states, in our DFT code, 4 runs (95 atoms): 14 to 20 s each on one H100.", "RPBE single point, with a search for lower electronic states, in our DFT code, 4 runs (95 atoms): 14 to 18 s each on one H100.", "r²SCAN vibrations, for some of the atoms, in our DFT code, 6 runs (95 atoms): 71 to 105 s each on one H100."]}